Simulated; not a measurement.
{"subject": "a clean grain boundary", "material": "Al3Sc (L12)", "boundary": "Σ11 (113)[1-10] symmetric tilt boundary", "method": "Plane-wave PAW DFT in our DFT code, at 0 K, without vibrations or spin–orbit coupling. The cell is a periodic bicrystal of 88 atoms, with two equivalent boundaries about 14 Å apart. r²SCAN relaxed its atoms (to 0.01 eV/Å, from a shaken start in place of the program's test for saddles) and its third vector, with the other two held at r²SCAN's bulk lattice. The boundary's energy is the bicrystal's excess over the perfect crystal, on the same k-points in the plane. The work of separation is the energy to part one boundary into two faces in the same repeat, so it has no plastic work and no larger reconstruction. The faces are as the cut leaves them, and may keep part of the boundary. r²SCAN relaxed the faces on a coarser mesh, and their energy is on the bicrystal's. The values in PBEsol and RPBE are single points on r²SCAN's structures, scaled evenly to each method's own bulk volume. The bicrystal's mesh has 64 k-points, a Gaussian smearing of 0.15 eV is extrapolated to none, and the smooth cutoff's middle is 450 eV in r²SCAN, 450 eV in PBEsol and 450 eV in RPBE. The search for lower electronic states was on for these energies.", "search": "Potentials only proposed the structures. 1,468 trials, many with annealing, varied the grains' slide and the boundary's number of atoms, in one coincidence cell alone, at the crystal's own composition. Most ran on the learned potential NEP89, and the learned potential PET-MAD ranked the best. The first two searches, which were independent, ended on the same energy. r²SCAN relaxed 3 candidates, and this is the lowest that ended soundly, or the simplest within 0.003 J/m² plus 0.7% of it. The cut is the weakest that the potential found among 60 flat and wavy ones.", "lab_check": "Our energies of conducting compounds' boundaries have no lab check, as we found no usable measurement.", "our_tests": "These are of samples from all our crystals. Of 62 boundaries searched again, about three times as long and from other seeds, 4 fell by 3 to 5% in energy and no other by over 1%. In 30, grains 1.7 times as thick changed the energy by 1.3% on average (at most 6.5%), and the excess volume by 0.03 Å (10% of its mean). Relaxing 13 again, with no symmetry and the program's own tolerances and test for saddles, left 12 within 0.5%, while one grain of the other transformed. On six, VASP's r²SCAN was within 3% of our DFT code's in the work of separation, and in the energy within 4%, or 0.003 J/m² for a twin of 0.02.", "doubts": ["Its work of separation is an upper bound, as a larger repeat or a further search may find a weaker cut."], "geometry": {"relation": "The upper grain is the lower one turned by 180° about the boundary's normal.", "disorientation_deg": 50.5, "lower_grain's_directions": {"x": "[1-10]", "y": "[33-2]"}, "r²SCAN_lattice_constants_A": [4.087, 4.087, 4.087], "in_series": ["symmetric tilt about [1-10], at 50.5° (the tilt angle, which is 0° on (001))", "symmetric tilt about [11-2], at 63.0° (the tilt angle, which is 0° on (1-10))", "the misorientation of the (113) twin, on other planes through [1-10], at 0.0° (the plane's inclination to (113))"]}, "boundary_energy_J_m2": {"r²SCAN": 0.538, "PBEsol": 0.504, "RPBE": 0.435}, "work_of_separation_J_m2": {"r²SCAN": 2.57, "PBEsol": 2.74, "RPBE": 2.17}, "agreement": "The methods agree on the sign of the boundary's energy, and span 19% of r²SCAN's value. The methods agree on the sign of the work of separation, and span 22% of r²SCAN's value.", "r²SCAN_form": {"about": "A bond joins unlike atoms within 3.61 Å, so any between like atoms go uncounted. An atom is disturbed if its nearest shells, of twelve or more atoms, lie, as a root mean square, over a tenth of the shortest bond from their places in either grain. A hole's radius is the distance from its middle to the nearest nucleus. Counts are for one boundary.", "excess_volume_A3_per_A2": 0.29, "repeat_in_coincidence_cells": 1, "repeat's_area_A2": 55.4, "the_boundary's_plane_is": "a mirror", "disturbed_atoms_per_nm2": 21.7, "net_bonds_missing_per_nm2": 7.2, "bonds_cut_in_separation_per_nm2": 18.1, "shortest_distances_A": {"bicrystal": {"Al–Al": 2.71, "Al–Sc": 2.82, "Sc–Sc": 2.94}, "bulk": {"Al–Al": 2.89, "Al–Sc": 2.89, "Sc–Sc": 4.09}}, "roomiest_hole's_radius_A": {"bicrystal": 2.23, "bulk": 2.04}}, "r²SCAN_sites": {"about": "The 6 most disturbed of the boundary's unlike sites, and then the bulk's.", "columns": ["element", "height_over_the_boundary_A", "in_each_repeat", "bonds", "shortest_bond_A", "mean_bond_A", "voronoi_volume_A3", "bader_charge_e"], "rows": [["Al", 0.0, 2, 4, 3.0, 3.01, 18.5, -0.39], ["Al", 0.0, 1, 4, 2.89, 2.98, 18.5, -0.43], ["Sc", 0.0, 1, 12, 2.89, 2.96, 18.6, 1.34], ["Sc", 1.47, 2, 10, 2.82, 2.91, 18.3, 1.22], ["Al", 1.39, 2, 4, 2.87, 2.89, 17.8, -0.45], ["Al", 1.35, 4, 3, 2.88, 2.94, 17.7, -0.36], ["Sc", "bulk", null, 12, 2.89, 2.89, 17.1, 1.26], ["Al", "bulk", null, 4, 2.89, 2.89, 17.1, -0.42]]}, "r²SCAN_other_forms": [{"repeat_in_coincidence_cells": 1, "boundary_energy_J_m2": 0.685, "excess_volume_A3_per_A2": 0.27}, {"repeat_in_coincidence_cells": 1, "boundary_energy_J_m2": 0.692, "excess_volume_A3_per_A2": 0.26}], "r²SCAN_structure": {"about": "The relaxed bicrystal, in Cartesian Å. One boundary lies at z = 13.84, and the other at about 0.", "cell": [[5.779, 0.0, 0.0], [2.89, 9.584, 0.0], [0.0, 0.0, 27.679]], "atoms": ["Al 8.64 9.57 0.00", "Al 4.33 4.70 0.00", "Sc 7.22 4.83 0.00", "Al 5.81 9.57 0.00", "Al 2.90 2.57 1.35", "Al 5.77 2.57 1.35", "Al 7.22 7.40 1.39", "Sc 4.33 7.40 1.47", "Al 5.79 5.19 2.55", "Al 2.88 5.19 2.55", "Al 1.44 0.47 2.56", "Sc 4.33 0.41 2.61", "Al 4.33 3.05 3.81", "Sc 1.44 3.05 3.84", "Al 5.78 7.84 3.85", "Al 2.89 7.84 3.85", "Sc 4.33 5.66 5.04", "Al 7.22 5.67 5.05", "Al 5.78 0.87 5.07", "Al 2.89 0.87 5.07", "Al 2.89 3.49 6.30", "Al 5.78 3.49 6.30", "Sc 7.22 8.28 6.31", "Al 4.33 8.27 6.31", "Al 4.33 1.31 7.53", "Sc 1.44 1.31 7.53", "Al 5.78 6.09 7.54", "Al 2.89 6.09 7.54", "Al 2.89 8.71 8.77", "Al 5.78 8.71 8.77", "Al 1.44 3.92 8.79", "Sc 4.33 3.92 8.80", "Al 5.78 1.74 9.99", "Al 2.89 1.74 9.99", "Sc 7.22 6.54 10.00", "Al 4.33 6.53 10.03", "Sc 4.33 9.17 11.22", "Al 7.22 9.12 11.28", "Al 5.79 4.39 11.29", "Al 2.88 4.39 11.29", "Sc 4.33 2.19 12.37", "Al 1.44 2.18 12.45", "Al 2.90 7.01 12.49", "Al 5.77 7.01 12.49", "Al 0.03 0.02 13.84", "Al 4.33 4.88 13.84", "Sc 1.44 4.75 13.84", "Al 2.86 0.02 13.84", "Al 5.77 7.01 15.19", "Al 2.90 7.01 15.19", "Al 1.44 2.18 15.23", "Sc 4.33 2.19 15.31", "Al 2.88 4.39 16.39", "Al 5.79 4.39 16.39", "Al 7.22 9.12 16.40", "Sc 4.33 9.17 16.45", "Al 4.33 6.53 17.65", "Sc 7.22 6.54 17.68", "Al 2.89 1.74 17.69", "Al 5.78 1.74 17.69", "Sc 4.33 3.92 18.88", "Al 1.44 3.92 18.89", "Al 2.89 8.71 18.91", "Al 5.78 8.71 18.91", "Al 5.78 6.09 20.14", "Al 2.89 6.09 20.14", "Sc 1.44 1.31 20.15", "Al 4.33 1.31 20.15", "Al 4.33 8.27 21.37", "Sc 7.22 8.28 21.37", "Al 2.89 3.49 21.38", "Al 5.78 3.49 21.38", "Al 5.78 0.87 22.61", "Al 2.89 0.87 22.61", "Al 7.22 5.67 22.63", "Sc 4.33 5.66 22.64", "Al 2.89 7.84 23.83", "Al 5.78 7.84 23.83", "Sc 1.44 3.05 23.84", "Al 4.33 3.05 23.87", "Sc 4.33 0.41 25.06", "Al 1.44 0.47 25.12", "Al 2.88 5.19 25.13", "Al 5.79 5.19 25.13", "Sc 4.33 7.40 26.21", "Al 7.22 7.40 26.29", "Al 5.77 2.57 26.33", "Al 2.90 2.57 26.33"]}, "run_times": ["search for the boundary's low forms, on the learned potential NEP89 (in LAMMPS) and the learned potential PET-MAD, 2 runs: 492 to 537 s each on 16 vCPUs (AMD EPYC).", "r²SCAN relaxation of the bulk, in our DFT code (4 atoms): 14 s on 16 vCPUs (AMD EPYC).", "r²SCAN relaxation of one form of the boundary, with single points of it and of the perfect crystal, in our DFT code, 3 runs (80 to 88 atoms): 98 to 126 s each on 16 vCPUs (AMD EPYC).", "choice of the supercell (176 atoms): 1 s on 16 vCPUs (AMD EPYC).", "r²SCAN relaxation of the boundary's supercell, in our DFT code, 2 runs (176 atoms): 33 to 60 s each on 16 vCPUs (AMD EPYC).", "search for the weakest cut, on the learned potential PET-MAD (88 atoms): 58 s on 16 vCPUs (AMD EPYC).", "r²SCAN relaxation and single point of the cleaved cell, in our DFT code (88 atoms): 360 s on 32 vCPUs (AMD EPYC).", "r²SCAN single points of the bicrystal and the perfect crystal, in our DFT code, 3 runs (80 to 88 atoms): 330 to 725 s each on 16 vCPUs (AMD EPYC).", "PBEsol relaxation of the bulk, in our DFT code (4 atoms): 10 s on 16 vCPUs (AMD EPYC).", "PBEsol single points of the bicrystal and the perfect crystal, in our DFT code (88 atoms): 127 s on 16 vCPUs (AMD EPYC).", "PBEsol single point of the cleaved cell, in our DFT code (88 atoms): 96 s on 32 vCPUs (AMD EPYC).", "RPBE relaxation of the bulk, in our DFT code (4 atoms): 14 s on 16 vCPUs (AMD EPYC).", "RPBE single points of the bicrystal and the perfect crystal, in our DFT code (88 atoms): 234 s on 16 vCPUs (AMD EPYC).", "RPBE single point of the cleaved cell, in our DFT code (88 atoms): 120 s on 32 vCPUs (AMD EPYC)."]}